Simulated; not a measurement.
{"series": "Fe clusters on hydroxylated monoclinic HfO₂(-111), with 2.3 terminal OH and 2.3 bridging OH per nm²", "what_changes": "the number of atoms", "about": "These values are gathered from the members' own records, and the series may have further members that aren't given here. A pair of members is compared in the methods that have both. The methods disagree on it if two put it in opposite orders, each by more than any stated margin, and it's otherwise too close to tell if one is within that margin. Signs are counted likewise. A percentage is null where the mean size is within the margin. Agreement between methods doesn't show that they're right.", "quantities": [{"quantity": "heaped less flat, for the whole cluster (positive if flat is lower), in eV", "methods_and_checks": ["Slab DFT in our DFT code, on the lowest flat and heaped clusters that a search with learned potentials and DFT found. Each semilocal method relaxed those, and any hybrid's or VASP's values are single points. A positive binding is a gain. One that breaks or much stretches a bond of the slab counts as reacted, and is used only where no other was found, or where most clusters react. A cluster is heaped if an atom sits on top of others, or stands over 1.2 Å above one and clearly further from the slab, so an upright one counts. Any other is called flat, and can be tilted, puckered or even three-dimensional. Either may be a saddle. This method missed our own marks against measurements. In r²SCAN+rVV10, dimers' binding on metals had a median error of 47% (0.09 eV; always guessing the measured median gives 34%), too strong in 6 of 14, with the right sign in 10 of 11 changes over 0.1 eV. Lone atoms' binding, nearly all on metals, had a median error of 26% (0.53 eV; always guessing the measured median gives 15%), too strong in 21 of 26, with the right sign in 48 of 62 changes over 0.1 eV. Whether the flat cluster of six is the lower gave the observed wetting in 50 of 59 pairs, and wrongly said 'wets' in 9 and 'does not wet' in 0, while guessing that metals alone are wetted gets 50. No nitride, silica or passivated face was among these. The search can miss a form's lowest cluster, and the slab, its mesh or a sheet's cell can be too small. A search of twice the effort from another seed, on 25 random pairs whose surface mostly stays intact, ended over 0.1 eV lower for 8 of 129 structures and as much higher for 1 (by at most 1.2 eV, or 11% of that one's binding against free atoms). It found 6 forms that the first hadn't, and missed 3. With a denser mesh (and a metal one layer thicker) or a wider sheet, the binding per atom of 12 clusters of four against free atoms moved by at most 0.09 eV (2%). Heaped less flat moved by at most 0.11 eV (10% of its mean size), but for one case whose new search missed the lowest heap, by 2.0 eV."], "members": [{"member": "2 atoms", "note": "Its own record lists doubts.", "r²SCAN+rVV10": 1.05, "HSE06+D3(BJ)": 0.92}, {"member": "3 atoms", "note": "A reacted structure lies 1.1 eV lower in r²SCAN+rVV10. Its own record lists doubts.", "r²SCAN+rVV10": 0.76, "PBEsol": 0.68, "rev-vdW-DF2": 0.69}, {"member": "4 atoms", "note": "Its own record lists doubts.", "r²SCAN+rVV10": 0.01, "rev-vdW-DF2": -0.43, "HSE06+D3(BJ)": 0.53}, {"member": "5 atoms", "note": "Its flat form's atoms differ in height by 1.0 Å, so that form isn't a level layer. A reacted structure lies 1.1 eV lower in r²SCAN+rVV10. Its own record lists doubts.", "r²SCAN+rVV10": -0.92, "rev-vdW-DF2": -1.21}, {"member": "6 atoms", "note": "Its flat form's atoms differ in height by 0.9 Å, so that form isn't a level layer. A reacted structure lies 0.5 eV lower in r²SCAN+rVV10. Its own record lists doubts.", "r²SCAN+rVV10": -1.41, "PBEsol": -1.66, "rev-vdW-DF2": -1.65, "HSE06+D3(BJ)": -0.97}], "agreement": {"margin": 0.05, "all methods": {"on_each_member's_sign": {"agree": 4, "disagree": 1}, "on_each_pair's_order": {"agree": 8, "disagree": 0}}, "rev-vdW-DF2 against r²SCAN+rVV10": {"on_each_member's_sign": {"agree": 3, "disagree": 0, "too_close_to_tell": 1}, "on_each_pair's_order": {"agree": 6, "disagree": 0}, "mean_difference": -0.26, "mean_absolute_difference_as_percent_of_the_mean_size": 33.5, "mean_absolute_difference_in_changes_between_members_as_percent_of_their_mean_size": 15.6}, "HSE06+D3(BJ) against r²SCAN+rVV10": {"on_each_member's_sign": {"agree": 2, "disagree": 0, "too_close_to_tell": 1}, "on_each_pair's_order": {"agree": 3, "disagree": 0}, "mean_difference": 0.277, "mean_absolute_difference_as_percent_of_the_mean_size": 44.1, "mean_absolute_difference_in_changes_between_members_as_percent_of_their_mean_size": 26.4}, "PBEsol against r²SCAN+rVV10": {"on_each_member's_sign": {"agree": 2, "disagree": 0}, "on_each_pair's_order": {"agree": 1, "disagree": 0}, "mean_difference": -0.165, "mean_absolute_difference_as_percent_of_the_mean_size": 15.2, "mean_absolute_difference_in_changes_between_members_as_percent_of_their_mean_size": 7.8}}}, {"quantity": "binding of the last atom, against a lone adatom, in eV", "methods_and_checks": ["Slab DFT in our DFT code, on the lowest flat and heaped clusters that a search with learned potentials and DFT found. Each semilocal method relaxed those, and any hybrid's or VASP's values are single points. A positive binding is a gain. One that breaks or much stretches a bond of the slab counts as reacted, and is used only where no other was found, or where most clusters react. A cluster is heaped if an atom sits on top of others, or stands over 1.2 Å above one and clearly further from the slab, so an upright one counts. Any other is called flat, and can be tilted, puckered or even three-dimensional. Either may be a saddle. This method missed our own marks against measurements. In r²SCAN+rVV10, dimers' binding on metals had a median error of 47% (0.09 eV; always guessing the measured median gives 34%), too strong in 6 of 14, with the right sign in 10 of 11 changes over 0.1 eV. Lone atoms' binding, nearly all on metals, had a median error of 26% (0.53 eV; always guessing the measured median gives 15%), too strong in 21 of 26, with the right sign in 48 of 62 changes over 0.1 eV. Whether the flat cluster of six is the lower gave the observed wetting in 50 of 59 pairs, and wrongly said 'wets' in 9 and 'does not wet' in 0, while guessing that metals alone are wetted gets 50. No nitride, silica or passivated face was among these. The search can miss a form's lowest cluster, and the slab, its mesh or a sheet's cell can be too small. A search of twice the effort from another seed, on 25 random pairs whose surface mostly stays intact, ended over 0.1 eV lower for 8 of 129 structures and as much higher for 1 (by at most 1.2 eV, or 11% of that one's binding against free atoms). It found 6 forms that the first hadn't, and missed 3. With a denser mesh (and a metal one layer thicker) or a wider sheet, the binding per atom of 12 clusters of four against free atoms moved by at most 0.09 eV (2%). Heaped less flat moved by at most 0.11 eV (10% of its mean size), but for one case whose new search missed the lowest heap, by 2.0 eV."], "members": [{"member": "2 atoms", "note": "Its own record lists doubts.", "r²SCAN+rVV10": 0.87, "PBEsol": 1.71, "rev-vdW-DF2": 1.55, "HSE06+D3(BJ)": 0.48}, {"member": "3 atoms", "note": "A reacted structure lies 1.1 eV lower in r²SCAN+rVV10. Its own record lists doubts.", "r²SCAN+rVV10": 1.05, "PBEsol": 1.73, "rev-vdW-DF2": 1.65}, {"member": "4 atoms", "note": "Its own record lists doubts.", "r²SCAN+rVV10": 0.99, "rev-vdW-DF2": 1.69}, {"member": "5 atoms", "note": "Its flat form's atoms differ in height by 1.0 Å, so that form isn't a level layer. A reacted structure lies 1.1 eV lower in r²SCAN+rVV10. Its own record lists doubts.", "r²SCAN+rVV10": 1.73, "rev-vdW-DF2": 1.88}, {"member": "6 atoms", "note": "Its flat form's atoms differ in height by 0.9 Å, so that form isn't a level layer. A reacted structure lies 0.5 eV lower in r²SCAN+rVV10. Its own record lists doubts.", "r²SCAN+rVV10": 1.45, "PBEsol": 1.77, "rev-vdW-DF2": 1.69}], "agreement": {"margin": 0.05, "all methods": {"on_each_member's_sign": {"agree": 5, "disagree": 0}, "on_each_pair's_order": {"agree": 6, "disagree": 0, "too_close_to_tell": 4}}, "rev-vdW-DF2 against r²SCAN+rVV10": {"on_each_member's_sign": {"agree": 5, "disagree": 0}, "on_each_pair's_order": {"agree": 7, "disagree": 0, "too_close_to_tell": 3}, "mean_difference": 0.474, "mean_absolute_difference_as_percent_of_the_mean_size": 38.9, "mean_absolute_difference_in_changes_between_members_as_percent_of_their_mean_size": 70.6}, "PBEsol against r²SCAN+rVV10": {"on_each_member's_sign": {"agree": 3, "disagree": 0}, "on_each_pair's_order": {"agree": 1, "disagree": 0, "too_close_to_tell": 2}, "mean_difference": 0.613, "mean_absolute_difference_as_percent_of_the_mean_size": 54.6, "mean_absolute_difference_in_changes_between_members_as_percent_of_their_mean_size": 89.7}}}, {"quantity": "energy per atom over the bulk metal, in eV", "methods_and_checks": ["Slab DFT in our DFT code, on the lowest flat and heaped clusters that a search with learned potentials and DFT found. Each semilocal method relaxed those, and any hybrid's or VASP's values are single points. A positive binding is a gain. One that breaks or much stretches a bond of the slab counts as reacted, and is used only where no other was found, or where most clusters react. A cluster is heaped if an atom sits on top of others, or stands over 1.2 Å above one and clearly further from the slab, so an upright one counts. Any other is called flat, and can be tilted, puckered or even three-dimensional. Either may be a saddle. This method missed our own marks against measurements. In r²SCAN+rVV10, dimers' binding on metals had a median error of 47% (0.09 eV; always guessing the measured median gives 34%), too strong in 6 of 14, with the right sign in 10 of 11 changes over 0.1 eV. Lone atoms' binding, nearly all on metals, had a median error of 26% (0.53 eV; always guessing the measured median gives 15%), too strong in 21 of 26, with the right sign in 48 of 62 changes over 0.1 eV. Whether the flat cluster of six is the lower gave the observed wetting in 50 of 59 pairs, and wrongly said 'wets' in 9 and 'does not wet' in 0, while guessing that metals alone are wetted gets 50. No nitride, silica or passivated face was among these. The search can miss a form's lowest cluster, and the slab, its mesh or a sheet's cell can be too small. A search of twice the effort from another seed, on 25 random pairs whose surface mostly stays intact, ended over 0.1 eV lower for 8 of 129 structures and as much higher for 1 (by at most 1.2 eV, or 11% of that one's binding against free atoms). It found 6 forms that the first hadn't, and missed 3. With a denser mesh (and a metal one layer thicker) or a wider sheet, the binding per atom of 12 clusters of four against free atoms moved by at most 0.09 eV (2%). Heaped less flat moved by at most 0.11 eV (10% of its mean size), but for one case whose new search missed the lowest heap, by 2.0 eV."], "members": [{"member": "2 atoms", "note": "Its own record lists doubts.", "r²SCAN+rVV10": 2.36, "PBEsol": 2.66, "rev-vdW-DF2": 2.44}, {"member": "3 atoms", "note": "A reacted structure lies 1.1 eV lower in r²SCAN+rVV10. Its own record lists doubts.", "r²SCAN+rVV10": 2.16, "PBEsol": 2.37, "rev-vdW-DF2": 2.15}, {"member": "4 atoms", "note": "Its own record lists doubts.", "r²SCAN+rVV10": 2.07, "rev-vdW-DF2": 2.0}, {"member": "5 atoms", "note": "Its flat form's atoms differ in height by 1.0 Å, so that form isn't a level layer. A reacted structure lies 1.1 eV lower in r²SCAN+rVV10. Its own record lists doubts.", "r²SCAN+rVV10": 1.87, "PBEsol": 2.03, "rev-vdW-DF2": 1.87}, {"member": "6 atoms", "note": "Its flat form's atoms differ in height by 0.9 Å, so that form isn't a level layer. A reacted structure lies 0.5 eV lower in r²SCAN+rVV10. Its own record lists doubts.", "r²SCAN+rVV10": 1.78, "PBEsol": 1.98, "rev-vdW-DF2": 1.81}], "agreement": {"margin": 0.04, "all methods": {"on_each_member's_sign": {"agree": 5, "disagree": 0}, "on_each_pair's_order": {"agree": 10, "disagree": 0}}, "rev-vdW-DF2 against r²SCAN+rVV10": {"on_each_member's_sign": {"agree": 5, "disagree": 0}, "on_each_pair's_order": {"agree": 10, "disagree": 0}, "mean_difference": 0.006, "mean_absolute_difference_as_percent_of_the_mean_size": 1.9, "mean_absolute_difference_in_changes_between_members_as_percent_of_their_mean_size": 23.4}, "PBEsol against r²SCAN+rVV10": {"on_each_member's_sign": {"agree": 4, "disagree": 0}, "on_each_pair's_order": {"agree": 6, "disagree": 0}, "mean_difference": 0.217, "mean_absolute_difference_as_percent_of_the_mean_size": 10.6, "mean_absolute_difference_in_changes_between_members_as_percent_of_their_mean_size": 21.2}}}]}